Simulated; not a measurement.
{"formula": "Sr2GeSe2S2", "space_group": "P2_1/m", "property": "infrared spectrum", "method": {"name": "r²SCAN+rVV10, from the harmonic vibrations at Γ and the Born charges, with the response to a field in r²SCAN", "program": "dft", "known_error": "In our tests of r²SCAN on 200 measured infrared and Raman lines of 41 crystals, half of the frequencies were within 1.6% and nine in ten within 7%, soft ones worst, but no intensity was compared with a measurement."}, "notes": ["By symmetry, the optical modes are 13Ag + 8Bg, seen in Raman spectra alone; and 7Au + 11Bu, seen in infrared spectra alone.", "Only a few kinds of bond are examined in naming a mode's motion, so it may also stretch others.", "The lines are at their harmonic, transverse frequencies. Stability away from Γ wasn't calculated. Intensities are areas, averaged over directions and for a mole of the formula as it's written. A relative one has the largest as 100, and is null where symmetry forbids the line. Brackets give the direction of the field that is absorbed. Only the main shares of the kinetic energy are given.", "The remaining notes are on the crystal's structure and ground state.", "The gap in r²SCAN+rVV10 is typically 20 to 30% too narrow, by our tests."], "caution": "Some of these results are doubtful; see the notes after them.", "values": {"infrared_active_lines": 18, "strongest_line_cm-1": 296, "its_intensity_km_per_mol": 276, "total_intensity_km_per_mol": 1658, "highest_polar_longitudinal_frequency_cm-1": 416, "lines": [{"frequency_cm-1": 15, "symmetry": "Au (∥ b)", "relative_intensity": 36, "raman_active": false, "kinetic_energy": "Se 55%, Sr 37%"}, {"frequency_cm-1": 47, "symmetry": "Bg", "relative_intensity": null, "raman_active": true, "kinetic_energy": "Se 66%, Sr 28%", "motion": "turns GeSe₂S₂ groups"}, {"frequency_cm-1": 53, "symmetry": "Au (∥ b)", "relative_intensity": 0, "raman_active": false, "kinetic_energy": "Se 81%, Sr 16%", "motion": "turns GeSe₂S₂ groups"}, {"frequency_cm-1": 64, "symmetry": "Ag", "relative_intensity": null, "raman_active": true, "kinetic_energy": "Sr 44%, Se 38%"}, {"frequency_cm-1": 65, "symmetry": "Bg", "relative_intensity": null, "raman_active": true, "kinetic_energy": "Se 49%, Sr 47%"}, {"frequency_cm-1": 72, "symmetry": "Au (∥ b)", "relative_intensity": 0, "raman_active": false, "kinetic_energy": "Sr 85%"}, {"frequency_cm-1": 78, "symmetry": "Bg", "relative_intensity": null, "raman_active": true, "kinetic_energy": "Sr 35%, Ge 28%, Se 26%"}, {"frequency_cm-1": 80, "symmetry": "Ag", "relative_intensity": null, "raman_active": true, "kinetic_energy": "Sr 37%, Se 28%, Ge 26%", "motion": "shifts GeSe₂S₂ groups"}, {"frequency_cm-1": 84, "symmetry": "Ag", "relative_intensity": null, "raman_active": true, "kinetic_energy": "Se 57%, Sr 32%"}, {"frequency_cm-1": 85, "symmetry": "Bu (⊥ b)", "relative_intensity": 9, "raman_active": false, "kinetic_energy": "Sr 77%, Se 19%"}, {"frequency_cm-1": 85, "symmetry": "Bg", "relative_intensity": null, "raman_active": true, "kinetic_energy": "Sr 55%, Se 42%"}, {"frequency_cm-1": 92, "symmetry": "Bu (⊥ b)", "relative_intensity": 5, "raman_active": false, "kinetic_energy": "Se 76%, Sr 19%", "motion": "turns GeSe₂S₂ groups"}, {"frequency_cm-1": 102, "symmetry": "Ag", "relative_intensity": null, "raman_active": true, "kinetic_energy": "Sr 58%, Se 33%"}, {"frequency_cm-1": 107, "symmetry": "Ag", "relative_intensity": null, "raman_active": true, "kinetic_energy": "Sr 57%, Se 28%"}, {"frequency_cm-1": 116, "symmetry": "Ag", "relative_intensity": null, "raman_active": true, "kinetic_energy": "Se 50%, Sr 38%"}, {"frequency_cm-1": 118, "symmetry": "Bu (⊥ b)", "relative_intensity": 47, "raman_active": false, "kinetic_energy": "Sr 51%, Se 34%"}, {"frequency_cm-1": 119, "symmetry": "Bg", "relative_intensity": null, "raman_active": true, "kinetic_energy": "Ge 32%, Sr 28%, S 27%"}, {"frequency_cm-1": 122, "symmetry": "Bu (⊥ b)", "relative_intensity": 54, "raman_active": false, "kinetic_energy": "Sr 58%, Se 36%"}, {"frequency_cm-1": 124, "symmetry": "Au (∥ b)", "relative_intensity": 6, "raman_active": false, "kinetic_energy": "Ge 48%, S 24%, Sr 16%", "motion": "bends GeSe₂S₂ groups"}, {"frequency_cm-1": 130, "symmetry": "Ag", "relative_intensity": null, "raman_active": true, "kinetic_energy": "Sr 62%, Se 27%"}, {"frequency_cm-1": 132, "symmetry": "Bu (⊥ b)", "relative_intensity": 9, "raman_active": false, "kinetic_energy": "Se 42%, Ge 29%, Sr 18%", "motion": "bends GeSe₂S₂ groups"}, {"frequency_cm-1": 139, "symmetry": "Ag", "relative_intensity": null, "raman_active": true, "kinetic_energy": "Sr 61%, Se 23%"}, {"frequency_cm-1": 149, "symmetry": "Bu (⊥ b)", "relative_intensity": 18, "raman_active": false, "kinetic_energy": "Sr 83%"}, {"frequency_cm-1": 169, "symmetry": "Au (∥ b)", "relative_intensity": 2, "raman_active": false, "kinetic_energy": "S 98%", "motion": "bends GeSe₂S₂ groups"}, {"frequency_cm-1": 175, "symmetry": "Bg", "relative_intensity": null, "raman_active": true, "kinetic_energy": "S 92%"}, {"frequency_cm-1": 181, "symmetry": "Au (∥ b)", "relative_intensity": 53, "raman_active": false, "kinetic_energy": "S 87%"}, {"frequency_cm-1": 197, "symmetry": "Bg", "relative_intensity": null, "raman_active": true, "kinetic_energy": "S 92%", "motion": "bends GeSe₂S₂ groups"}, {"frequency_cm-1": 211, "symmetry": "Bu (⊥ b)", "relative_intensity": 51, "raman_active": false, "kinetic_energy": "S 75%", "motion": "bends GeSe₂S₂ groups"}, {"frequency_cm-1": 231, "symmetry": "Ag", "relative_intensity": null, "raman_active": true, "kinetic_energy": "S 65%, Se 28%", "motion": "bends GeSe₂S₂ groups"}, {"frequency_cm-1": 234, "symmetry": "Ag", "relative_intensity": null, "raman_active": true, "kinetic_energy": "S 68%, Se 30%", "motion": "bends GeSe₂S₂ groups"}, {"frequency_cm-1": 242, "symmetry": "Bu (⊥ b)", "relative_intensity": 3, "raman_active": false, "kinetic_energy": "Se 52%, S 42%", "motion": "stretches Ge–Se symmetrically"}, {"frequency_cm-1": 267, "symmetry": "Bu (⊥ b)", "relative_intensity": 77, "raman_active": false, "kinetic_energy": "S 52%, Ge 29%", "motion": "bends GeSe₂S₂ groups"}, {"frequency_cm-1": 269, "symmetry": "Ag", "relative_intensity": null, "raman_active": true, "kinetic_energy": "S 44%, Ge 31%, Se 21%"}, {"frequency_cm-1": 294, "symmetry": "Ag", "relative_intensity": null, "raman_active": true, "kinetic_energy": "Ge 62%, Se 35%", "motion": "stretches Ge–Se antisymmetrically"}, {"frequency_cm-1": 296, "symmetry": "Bu (⊥ b)", "relative_intensity": 100, "raman_active": false, "kinetic_energy": "Ge 64%, Se 33%", "motion": "stretches Ge–Se antisymmetrically"}, {"frequency_cm-1": 386, "symmetry": "Au (∥ b)", "relative_intensity": 91, "raman_active": false, "kinetic_energy": "S 67%, Ge 33%", "motion": "stretches Ge–S antisymmetrically"}, {"frequency_cm-1": 388, "symmetry": "Bg", "relative_intensity": null, "raman_active": true, "kinetic_energy": "S 67%, Ge 33%", "motion": "stretches Ge–S antisymmetrically"}, {"frequency_cm-1": 406, "symmetry": "Ag", "relative_intensity": null, "raman_active": true, "kinetic_energy": "S 77%, Ge 23%", "motion": "stretches Ge–S symmetrically"}, {"frequency_cm-1": 408, "symmetry": "Bu (⊥ b)", "relative_intensity": 37, "raman_active": false, "kinetic_energy": "S 78%, Ge 22%", "motion": "stretches Ge–S symmetrically"}]}, "structure": {"cell": {"a": 6.89, "b": 6.706, "c": 8.326, "beta": 107.73}, "sites": [["Sr", "2e", 0.2238, 0.25, 0.0563], ["Sr", "2e", 0.238, 0.25, 0.558], ["Ge", "2e", 0.7744, 0.25, 0.196], ["Se", "2e", 0.5908, 0.25, 0.3908], ["Se", "2e", 0.5983, 0.25, 0.9079], ["S", "4f", 0.0096, 0.0029, 0.7471]], "relaxed_in": "r²SCAN+rVV10", "starting_structure": "a guess, made by putting other elements into another crystal's structure, and relaxing or resizing it with learned potentials"}, "ground_state": {"method": "r²SCAN+rVV10", "program": "dft", "energy_above_hull_meV_per_atom": 0, "magnetic_order": "none"}, "notes_on_the_results": {"notes": ["The second strongest line, at 386 cm⁻¹, is 91% as strong as the strongest, so a small error could make them change places.", "The Born charges, as means over directions and each element's atoms, are 2.57 for Sr, 2.48 for Ge, −1.95 for Se and −1.86 for S. A line's dipole needn't follow from the mean Born charges, since their principal values run from 1.99 to 3.22 for Sr and from −3.02 to −1.42 for Se.", "The polar mode at 15 cm⁻¹ is so soft that a small error in the forces would move it far.", "The lowest vibration at Γ, at 15 cm⁻¹, is too near zero to tell whether the crystal would distort."]}, "run_times": {"this_property": ["r²SCAN+rVV10 finite-difference Γ-point phonons with their ground state (14 atoms, 40 k-points): 2.4 min on 16 vCPUs (Intel Xeon).", "r²SCAN DFPT permittivity and Born charges with their ground state (14 atoms, 40 k-points, further k-points of its own for the field's response): 1.8 min on 16 vCPUs (AMD EPYC).", "Together these used 67 vCPU-minutes."]}}